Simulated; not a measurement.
{"material": "Pm-3n V₃Sb(100) on P4/mbm KAlF₄(001)", "family": "metals on semiconductors and insulators", "design": {"substrate": "KAlF4", "film": "V3Sb", "fit": 1}, "method": "One abrupt interface between two stoichiometric slabs in vacuum, at 0 K, with the film strained to the substrate. Indices are on the axes of each space group's standard setting. Each crystal was relaxed beforehand in r²SCAN+rVV10 in VASP. The learned potential PET-MAD ranked its faces and endings, and with D3 chose the arrangement, and but for magnetic metals and some other magnets set the film's thinning and inner displacements and each slab's far face, which DFT holds as they are. r²SCAN+rVV10 in our DFT code (PAW, 480 eV, dipole correction) relaxed up to 6 Å on each side of the interface, and the same atoms of each slab alone, for up to three pairs of endings. The values are those of the pair with the highest work of separation less the cost of its two cuts, which is the potential's less what the bare slabs gain in DFT. Band edges are those of the unstrained bulk crystals in HSE06, plus any spin–orbit shift from r²SCAN in VASP, lined up by the atoms' potentials in each slab's middle, and followed to the interface along any field there.", "check_against_measurements": {"summary": "The barriers were compared with published measurements on 249 pairs, whatever face was measured and with a pair's two barriers related by its measured gap, and were 0.45 eV off for electrons and 0.53 for holes (root mean square), with the largest misses on wide gaps. Their differences between two substrates under one metal beat predicting none, though for electrons only narrowly without the gaps of over 5 eV, but those between two metals on one substrate didn't: they were 0.44 eV off against 0.38, though 70% of those measured at 0.2 eV or more had the right sign. The works were compared with those of 62 pairs, mostly from liquid drops on ceramics or glass and then raised by 28% (the median by which the solid metals' calculated surface energies exceed their liquids' measured surface tensions), and were 0.76 J/m² too high on average, most of all on nitrides, SiC and diamond, and their differences were worse than predicting none (1.04 against 0.54 J/m²). The dipole is unchecked. Where two metals' barriers were calculated to differ by 0.65 eV or more, the measured difference was typically a third of that, so a ranking of metals is the calculation's, and may not hold in real contacts. The 25 electron barriers that were calculated at 0.6 eV or less, with 1.5 eV or more for holes, were 0.5 eV too low on average. About a fifth of the library was added after this comparison: most of its magnets, ordered alloys and semimetals, every crystal of over 24 atoms, and those with Pr, Nd or a noble gas. Eleven electron barriers with those metals, seven of them Cr's, were then 0.77 eV off, or 0.43 without Cr on BN, which was 2.2 eV too low. Three more were stopped unfinished.", "properties": {"electron barrier": {"bar": "missed, with an error in a change of substrate of 0.63 eV, against a bar of 0.40 and 1.31 for predicting no change", "least_change_taken_as_resolved": "0.65 eV"}, "hole barrier": {"bar": "missed, with an error in a change of substrate of 0.80 eV, against a bar of 0.40 and 1.71 for predicting no change", "least_change_taken_as_resolved": "0.8 eV"}}, "failed": {"a barrier's change between two metals on one substrate": "an error of 0.44 eV, against a bar of 0.40 and 0.38 for predicting no change", "work of separation": "an error in a change of 1.04 J/m², against a bar of 0.45 and 0.54 for predicting no change"}}, "known_limit": "Against measurements of liquid metals on crystals with a gap, this method's works of separation did worse than predicting no change. They are those of ideal, clean faces, and can be many times the measured ones, above all on diamond, SiC and nitrides.", "warnings": ["Nothing tests how far the two crystals would react in time, or whether this interface could be grown. Other faces, endings or oxygen contents can give very different values."], "caution": "Some of these results are doubtful; see the notes after them.", "substrate": {"formula": "KAlF4", "space_group": "P4/mbm", "lattice_lengths_A": [4.982, 4.982, 6.124], "face": "(001)", "cells_in_the_ending": 1, "outer_planes_before_relaxing": "K, F₂ at 1.3 Å (the cut goes through a plane of K₂, and leaves it partly filled, with K)", "on_the_relaxed_bare_face": "each element's outermost atom lies at a depth of 0.0 Å for K, 0.6 Å for F and 2.4 Å for Al", "hse06_gap_eV": 9.7, "r2scan_rvv10_gap_without_spin_orbit_coupling_eV": 8.24, "spin_orbit_coupling_included": false, "bare_ionisation_energy_eV": 7.91, "bare_electron_affinity_eV": -1.79}, "film": {"formula": "V3Sb", "space_group": "Pm-3n", "lattice_lengths_A": [4.899, 4.899, 4.899], "face": "(100)", "cells_in_the_ending": 1, "outer_planes_before_relaxing": "V, V₂Sb at 1.2 Å, V at 2.4 Å", "on_the_relaxed_bare_face": "each element's outermost atom lies at a depth of 0.0 Å for V and 0.9 Å for Sb", "note": "The lattice lengths are the unstrained crystal's, and the bare levels the strained film's.", "bare_work_function_eV": 3.65}, "fit": "1 cell of V₃Sb(100) on 1 of KAlF₄(001), with [001] along [100], in 24.8 Å² and 56 atoms; the film is strained by +1.7% and +1.7% in the plane and −0.7% along its normal", "values": {"electron_barrier_eV": 2.59, "hole_barrier_eV": 7.11, "work_of_separation_J_per_m2": 0.5, "shortest_distance_across_A": 2.38, "interface_dipole_eV": 2.85}, "standard_errors": {}, "definitions": {"electron_barrier_eV": "The substrate's conduction edge less the Fermi level.", "hole_barrier_eV": "The Fermi level less the substrate's valence edge.", "work_of_separation_J_per_m2": "The energy to part the interface into two relaxed slabs, with the film still strained.", "shortest_distance_across_A": "The shortest distance between an atom of the substrate and one of the film.", "interface_dipole_eV": "How far joining raises the film's levels against the substrate's, from where a common vacuum level puts them."}, "search": ["the learned potential PET-MAD, with D3's dispersion, relaxed 32 placings of 2 pairs of endings, and has a work of separation of 0.51 J/m² for this one", "KAlF₄ ends, before relaxing and in one cell of its face, in K, F₂ at 1.3 Å (the cut goes through a plane of K₂, and leaves it partly filled, with K)", "V₃Sb ends, before relaxing and in one cell of its face, in V, V₂Sb at 1.2 Å, V at 2.4 Å"], "other_endings": ["in the same DFT with V₃Sb ending in V₂Sb, V at 1.2 Å, V₂Sb at 2.4 Å, which ranks 0.19 J/m² behind: electron barrier 4.78 eV, hole barrier 4.92 eV, dipole +1.07 eV and work of separation 0.26 J/m², with a bare work function of 4.06 eV for V₃Sb and Sb–F nearest across (its joined cell's furthest atom, of K, moved 0.72 Å)"], "bonding": "shortest distance across 2.38 Å (V–F, the film's atom first); contacts within 1.17 times their covalent radii and 0.7 Å of both atoms' shortest: V–F 4.0 per nm² at 2.38 Å, V–K 4.0 per nm² at 3.24 Å, Sb–K 4.0 per nm² at 3.52 Å", "structure": {"cell_A": [[4.982, 0.0, 0.0], [0.0, 4.982, 0.0], [0.0, 0.0, 43.2]], "symbols": "K F F Al Al F F F F F F K K F F Al Al F F F F F F K K F F Al Al F F F F F F K V V Sb V V V Sb V V V Sb V V V Sb V V V Sb V", "substrate_atoms": 36, "positions_from_the_learned_potential_A": [[4.97, 2.48, 6.69], [4.96, 4.97, 7.34], [2.48, 2.5, 7.34], [4.97, 4.98, 9.12], [2.48, 2.49, 9.12], [4.02, 1.54, 9.11], [0.94, 3.44, 9.12], [3.44, 4.02, 9.14], [1.52, 0.96, 9.11], [4.98, 0.01, 10.89], [2.48, 2.48, 10.89], [0.0, 2.49, 12.2], [2.49, 0.0, 12.2], [0.0, 0.0, 13.49], [2.49, 2.49, 13.49], [0.0, 0.0, 15.26], [2.49, 2.49, 15.26], [4.04, 1.55, 15.26], [0.94, 3.44, 15.26], [3.44, 4.04, 15.26], [1.55, 0.94, 15.26], [0.0, 0.0, 17.03], [2.49, 2.49, 17.03], [0.0, 2.49, 18.32], [2.49, 0.0, 18.32], [4.84, 0.19, 19.69], [2.61, 2.27, 19.69], [4.91, 4.92, 21.42], [2.42, 2.46, 21.42], [3.92, 1.43, 21.76], [0.89, 3.41, 21.11], [3.38, 3.98, 21.36], [1.44, 0.91, 21.51], [0.02, 4.58, 23.25], [2.21, 2.67, 23.14], [2.54, 0.21, 23.69], [3.18, 2.64, 36.11], [3.18, 0.17, 36.11], [0.69, 1.41, 36.51], [0.69, 3.9, 35.18], [4.42, 1.41, 33.96], [1.94, 1.41, 33.95], [3.18, 3.9, 33.81], [0.69, 3.9, 32.7], [3.17, 2.64, 31.47], [3.17, 0.18, 31.47], [0.68, 1.41, 31.47], [0.7, 3.91, 30.27], [4.45, 1.41, 28.98], [1.95, 1.41, 29.03], [3.19, 3.89, 29.12], [0.69, 3.93, 27.76], [3.27, 2.76, 26.7], [3.3, 0.15, 26.79], [0.78, 1.44, 26.48], [0.1, 3.93, 25.47]], "relaxed_positions_A": [[4.97, 2.48, 6.69], [4.96, 4.97, 7.34], [2.48, 2.5, 7.34], [4.97, 4.98, 9.12], [2.48, 2.49, 9.12], [4.02, 1.54, 9.11], [0.94, 3.44, 9.12], [3.44, 4.02, 9.14], [1.52, 0.96, 9.11], [4.98, 0.01, 10.89], [2.48, 2.48, 10.89], [0.0, 2.49, 12.2], [2.49, 0.0, 12.2], [0.0, 0.0, 13.49], [2.49, 2.49, 13.49], [0.0, 0.0, 15.26], [2.49, 2.49, 15.26], [4.04, 1.55, 15.26], [0.94, 3.44, 15.26], [3.44, 4.04, 15.26], [1.55, 0.94, 15.26], [0.0, 0.0, 17.03], [2.49, 2.49, 17.03], [0.0, 2.49, 18.32], [2.49, 0.0, 18.32], [4.83, 0.2, 19.65], [2.6, 2.28, 19.65], [4.91, 4.92, 21.39], [2.4, 2.46, 21.38], [3.91, 1.44, 21.71], [0.88, 3.42, 21.04], [3.37, 3.99, 21.3], [1.43, 0.91, 21.45], [0.02, 4.59, 23.19], [2.19, 2.68, 23.09], [2.53, 0.22, 23.69], [3.24, 2.66, 36.16], [3.24, 0.19, 36.17], [0.75, 1.43, 36.56], [0.75, 3.92, 35.23], [4.47, 1.43, 34.01], [1.99, 1.43, 34.01], [3.24, 3.92, 33.87], [0.74, 3.92, 32.76], [3.23, 2.66, 31.52], [3.23, 0.2, 31.53], [0.74, 1.43, 31.53], [0.73, 3.93, 30.31], [4.49, 1.43, 29.04], [1.99, 1.42, 29.08], [3.22, 3.91, 29.16], [0.71, 3.93, 27.8], [3.31, 2.73, 26.77], [3.33, 0.16, 26.82], [0.83, 1.44, 26.52], [0.06, 3.92, 25.48]], "largest_force_eV_per_A": 0.079}, "notes_on_the_results": {"warnings": ["KAlF₄'s bare levels, and so the dipole, are those of its partly filled plane, and may be far from a real surface's. So may the line-up, where the crystals hardly bond."]}, "run_times": ["structure search with the learned potential PET-MAD and D3 (56 atoms): 137 s on 16 vCPUs (AMD EPYC).", "r²SCAN+rVV10 potentials and edges of a bulk crystal in our DFT code (12 atoms): 11 s on 16 vCPUs (AMD EPYC).", "HSE06 band edges of a bulk crystal in our DFT code (12 atoms): 6 s on 16 vCPUs (AMD EPYC).", "r²SCAN+rVV10 relaxation of a slab in our DFT code (56 atoms): 173 s on 16 vCPUs (AMD EPYC).", "r²SCAN+rVV10 single point of a slab in our DFT code, 5 runs (20 to 56 atoms): 33 to 131 s each on 16 vCPUs (AMD EPYC).", "r²SCAN+rVV10 relaxation of a slab in our DFT code, 4 runs (20 to 56 atoms): 40 to 92 s each on 16 vCPUs (AMD EPYC)."]}